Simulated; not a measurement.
{"formula": "NiZr4S8", "space_group": "C2/m", "property": "plasma frequency and Fermi velocity", "method": {"name": "r²SCAN", "program": "The DFT code and BoltzTraP2 26.3.1", "known_error": "In our tests on 28 metals, its plasma frequencies missed the measured ones by 13% in the median and were mostly too high, most of all in the magnets Fe and FeSn, at 1.7 and 2.6 times the measured."}, "notes": ["BoltzTraP2 interpolated the bands from 302 irreducible k-points. The sums over the Fermi surface are at 300 K, without spin–orbit coupling. The plasma frequency is Drude's, unscreened. All electrons are taken to have one mean free path λ, which isn't calculated. Correlations that make electrons heavier are left out.", "These are the figures of the magnetic order that is given, and can change much with that order.", "The remaining notes are on the crystal's structure and ground state.", "Without a U, r²SCAN can turn an insulating sulfide or selenide with moments into a metal, as r²SCAN did GaV₄S₈ in our tests, though most such metals had no gap in HSE06 either.", "r²SCAN can give a metal moments that are too large, or that the real one lacks, and can choose the wrong order."], "values": {"plasma_frequency_eV": 1.35, "rms_fermi_velocity_1e5_m_per_s": 2.21, "resistivity_times_mean_free_path_1e-16_ohm_m2": 66.3, "lowest_plasma_frequency_eV": 1.13, "highest_plasma_frequency_eV": 1.58, "resistivity_times_mean_free_path_along_best_axis_1e-16_ohm_m2": 46.4, "resistivity_times_mean_free_path_along_worst_axis_1e-16_ohm_m2": 98.7}, "structure": {"cell": {"a": 11.616, "b": 7.273, "c": 8.539, "beta": 132.69}, "sites": [["Ni", "2a", 0, 0, 0], ["Zr", "4h", 0, 0.2526, 0.5], ["Zr", "4i", 0.2636, 0, 0.0021], ["S", "4i", 0.0355, 0, 0.3224], ["S", "4i", 0.4504, 0, 0.6608], ["S", "8j", 0.202, 0.2385, 0.1638]], "relaxed_in": "r²SCAN", "starting_structure": "a guess, made by putting other elements into another crystal's structure, and relaxing or resizing it with learned potentials"}, "ground_state": {"method": "r²SCAN", "program": "dft", "energy_above_hull_meV_per_atom": 50, "magnetic_order": "antiferromagnetic"}, "notes_on_the_results": {"notes": ["The plasma frequency is 1.58 eV at 19° from c, 1.32 along b and 1.13 at 19° from the normal to the bc plane, with a root mean square of 1.35. On their own k-mesh, these sums have 0.29 states per eV and atom at the Fermi level.", "The resistivity times λ is 46.4 × 10⁻¹⁶ Ω m² at 9° from c, 73.6 along b and 98.7 at 9° from the normal to the bc plane, with a harmonic mean of 66.3."]}, "run_times": {"this_property": ["r²SCAN single point with band energies, 5 runs (26 atoms, 180 k-points, spin-polarised): from 52 s (bands at 50 k-points) to 5.0 min (bands at 320 k-points) on 16 vCPUs (Intel Xeon), summing to 12 min.", "BoltzTraP2, band interpolation and Boltzmann transport, 3 runs (26 atoms): from 3 s (14 bands, 50 irreducible k-points) to 3 s (12 bands, 302 irreducible k-points) on 4 vCPUs, summing to 9 s.", "Together these used 3.2 vCPU-hours."]}}